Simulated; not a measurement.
{"material": "amorphous Si₅₇Ta₄₃ oxynitride with 11% N", "family": "silicate, aluminate and oxynitride glasses", "design": {"Al": 0, "Mg": 0, "Sr": 0, "La": 0, "Y": 0, "Sc": 0, "Ta": 43, "Ti": 0, "nitrogen": 11}, "nominal_atomic_percent": {"Si": 18.39, "Ta": 13.87, "O": 60.29, "N": 7.45}, "method": "One small cell of this glass, which a learned potential quenched from the melt. r²SCAN in the DFT code relaxed the atoms without spin, in a cell whose volume the potential had set, and HSE06 was run on the result. A gap lies between a cell's highest filled and lowest empty levels at Γ, so tail and defect states count. The formation energy is from the elements' crystals and O₂ and N₂ molecules, with no correction. The quench is many orders of magnitude faster than any real melt's, and the glass has no hydrogen or pores, so a deposited film may be denser or lighter. This composition may crystallise, unmix or lose nitrogen when it is really melted.", "check_against_measurements": "None of these values has been checked against measurements.", "atoms_in_the_cell": {"N": 6, "O": 46, "Si": 15, "Ta": 10}, "shows_crystalline_order": false, "formation_energy_ev_per_atom": -2.639, "r2scan_gap_ev": 3.262, "hse06_gap_ev": 4.286, "relaxation": {"converged": true, "steps": 8, "energy_change_ev": -0.241, "largest_force_left_ev_per_angstrom": 0.018}, "structure_from_the_learned_potential": {"cubic_cell_side_angstrom": 10.597, "positions_angstrom": {"N": [[8.436, 4.367, 8.657], [9.383, 9.588, 9.532], [2.236, 10.286, 9.406], [3.825, 2.777, 5.338], [2.772, 5.885, 4.679], [4.411, 5.772, 6.63]], "O": [[0.268, 6.851, 3.892], [5.003, 1.041, 3.831], [10.034, 8.812, 2.32], [5.42, 6.281, 4.011], [5.003, 5.895, 9.347], [1.648, 1.011, 4.793], [2.175, 9.95, 1.745], [0.197, 5.343, 7.823], [0.89, 9.622, 6.566], [6.219, 5.674, 1.059], [1.402, 5.066, 2.382], [6.586, 2.747, 5.303], [1.453, 3.602, 5.09], [2.132, 9.187, 4.236], [2.077, 2.164, 0.307], [7.098, 9.465, 1.297], [4.494, 9.18, 2.752], [2.524, 7.397, 2.48], [4.338, 8.186, 5.305], [4.693, 0.48, 0.876], [7.539, 4.524, 3.488], [8.728, 5.048, 6.037], [9.145, 8.623, 4.872], [3.289, 10.297, 6.364], [8.518, 0.055, 6.323], [9.25, 2.469, 6.294], [3.942, 4.471, 0.798], [10.432, 0.96, 8.03], [2.373, 4.022, 7.842], [8.7, 3.012, 0.795], [9.026, 2.443, 3.479], [5.557, 0.654, 6.405], [9.021, 7.459, 0.177], [0.457, 7.912, 8.819], [6.01, 3.555, 10.058], [8.762, 6.972, 8.069], [7.172, 10.087, 3.927], [2.591, 6.453, 8.574], [1.38, 4.697, 10.232], [2.484, 2.674, 2.787], [6.944, 1.544, 2.038], [8.301, 7.083, 3.019], [6.746, 8.819, 6.165], [7.936, 1.571, 8.479], [9.33, 0.596, 1.459], [4.622, 8.162, 8.055]], "Si": [[9.028, 1.215, 7.299], [9.171, 5.432, 7.602], [7.9, 9.573, 5.299], [9.479, 7.839, 9.257], [1.553, 5.181, 8.688], [4.249, 6.594, 5.132], [2.333, 2.408, 4.383], [4.165, 6.57, 8.138], [8.529, 1.904, 2.012], [2.882, 8.943, 2.821], [1.719, 6.305, 3.404], [1.948, 10.167, 5.487], [9.657, 7.849, 3.563], [5.279, 4.904, 10.561], [5.243, 1.783, 5.256]], "Ta": [[7.812, 3.054, 9.68], [8.916, 9.391, 0.852], [2.228, 3.867, 1.186], [4.958, 9.376, 6.626], [8.295, 3.444, 5.001], [0.637, 9.841, 8.47], [5.883, 10.553, 2.486], [2.87, 0.452, 0.385], [2.956, 4.362, 6.065], [6.81, 6.015, 2.807]]}}, "structure_relaxed_by_dft": {"cubic_cell_side_angstrom": 10.597, "positions_angstrom": {"N": [[8.53, 4.368, 8.721], [9.37, 9.594, 9.523], [2.223, 10.265, 9.417], [3.825, 2.744, 5.346], [2.78, 5.866, 4.664], [4.362, 5.767, 6.645]], "O": [[0.257, 6.819, 3.892], [5.054, 1.053, 3.836], [10.04, 8.784, 2.296], [5.427, 6.304, 4.029], [5.048, 5.923, 9.352], [1.658, 1.019, 4.75], [2.156, 9.948, 1.754], [0.239, 5.376, 7.8], [0.897, 9.639, 6.563], [6.208, 5.702, 1.092], [1.401, 5.05, 2.375], [6.594, 2.779, 5.321], [1.465, 3.609, 5.06], [2.103, 9.166, 4.238], [1.979, 2.162, 0.337], [7.07, 9.478, 1.253], [4.468, 9.211, 2.76], [2.516, 7.393, 2.481], [4.311, 8.183, 5.305], [4.627, 0.479, 0.869], [7.494, 4.502, 3.475], [8.749, 5.026, 6.055], [9.171, 8.628, 4.873], [3.323, 10.307, 6.308], [8.511, 0.01, 6.349], [9.176, 2.427, 6.31], [3.947, 4.47, 0.769], [10.426, 0.956, 8.053], [2.402, 4.039, 7.858], [8.746, 3.028, 0.798], [9.011, 2.449, 3.473], [5.605, 0.658, 6.411], [8.968, 7.441, 0.158], [0.442, 7.925, 8.838], [6.034, 3.581, 10.071], [8.758, 6.967, 8.057], [7.171, 10.069, 3.909], [2.617, 6.46, 8.618], [1.394, 4.716, 10.23], [2.57, 2.697, 2.779], [6.949, 1.547, 2.004], [8.276, 7.104, 3.044], [6.74, 8.793, 6.134], [7.913, 1.57, 8.508], [9.31, 0.586, 1.452], [4.615, 8.173, 8.035]], "Si": [[9.001, 1.176, 7.344], [9.202, 5.445, 7.612], [7.897, 9.561, 5.278], [9.453, 7.851, 9.261], [1.575, 5.203, 8.696], [4.239, 6.583, 5.143], [2.359, 2.415, 4.355], [4.174, 6.583, 8.154], [8.535, 1.908, 1.983], [2.866, 8.939, 2.829], [1.719, 6.285, 3.392], [1.951, 10.188, 5.475], [9.666, 7.855, 3.549], [5.309, 4.928, 10.571], [5.262, 1.772, 5.272]], "Ta": [[7.834, 3.058, 9.696], [8.9, 9.376, 0.838], [2.235, 3.869, 1.164], [4.968, 9.37, 6.593], [8.311, 3.419, 5.006], [0.64, 9.836, 8.476], [5.885, 10.573, 2.442], [2.812, 0.463, 0.409], [2.944, 4.328, 6.079], [6.812, 6.016, 2.84]]}}, "run_times": ["a learned potential's quench at 7 K/ps in LAMMPS, 4 melts to a run, 4 runs (403 atoms): 3,214 to 3,828 s each on 4 vCPUs (AMD EPYC).", "a learned potential's quench of 6 small cells in LAMMPS (84 atoms): 272 s on 4 vCPUs (AMD EPYC).", "r²SCAN relaxation, 6 runs (77 to 84 atoms): 51 to 105 s each on 16 vCPUs (Intel Xeon).", "r²SCAN single point, 6 runs (77 to 84 atoms): 8 to 19 s each on 16 vCPUs (Intel Xeon).", "HSE06 single point, 6 runs (77 to 84 atoms): 23 to 43 s each on 16 vCPUs (Intel Xeon)."]}